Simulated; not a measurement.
{"material": "F-43m BeS(110) on Pmc2₁ ScAlN₂(110) [wurtzite (10-10)]", "family": "junctions of semiconductors and insulators", "design": {"substrate": "ScAlN2", "film": "BeS", "fit": 1}, "method": "One abrupt interface between two stoichiometric slabs in vacuum, at 0 K, with the film strained to the substrate. Indices are on the axes of each space group's standard setting. Each crystal was relaxed beforehand in r²SCAN+rVV10 in VASP. The learned potential PET-MAD ranked its faces and endings, and with D3 chose the arrangement, and but for magnetic metals and some other magnets set the film's thinning and inner displacements and each slab's far face, which DFT holds as they are. r²SCAN+rVV10 in our DFT code (PAW, 480 eV, dipole correction) relaxed up to 6 Å on each side of the interface, and the same atoms of each slab alone, for up to three pairs of endings. The values are those of the pair with the highest work of separation less the cost of its two cuts, which is the potential's less what the bare slabs gain in DFT. Band edges are those of the unstrained bulk crystals in HSE06, plus any spin–orbit shift from r²SCAN in VASP, lined up by the atoms' potentials in each slab's middle, and followed to the interface along any field there.", "check_against_measurements": {"summary": "The valence offsets were compared with published measurements on 103 pairs, whatever face was measured, and the conduction offsets on 40, many of them derived from measured gaps. They were 0.91 and 0.93 eV off (root mean square). Half of the valence offsets were within 0.38 eV, but 19 missed by over 1 eV, and the worst by 3.9 eV. Sorted afterwards, those with a face that is said to be made neutral by a partly filled plane, or with a warning of a field, did no better than predicting no change, and those with a gap of over 6 eV were about 1.2 eV off. The work and the dipole are unchecked. About a fifth of the library was added after this comparison: most of its magnets, ordered alloys and semimetals, every crystal of over 24 atoms, and those with Pr, Nd or a noble gas.", "properties": {"valence offset": {"bar": "missed, with a mean error in a change of 0.92 eV, against a bar of 0.35 and 1.76 for predicting no change", "least_change_taken_as_resolved": "0.95 eV"}, "conduction offset": {"bar": "missed, with a mean error in a change of 0.70 eV, against a bar of 0.35 and 1.42 for predicting no change", "least_change_taken_as_resolved": "0.95 eV"}}}, "known_limit": "Our DFT code often warns that a k-mesh, which is shifted off Γ, lacks the crystal's symmetry. For 107 bulk crystals with that warning, the HSE06 gaps were within 0.1 eV of VASP's. Its effect on the slabs is untested.", "warnings": ["ScAlN₂ is a small ordered cell, which stands for a crystal whose mixed atoms are usually disordered. Its gap and band edges may differ from a random one's by a few tenths of an eV.", "Nothing tests how far the two crystals would react in time, or whether this interface could be grown. Other faces, endings or oxygen contents can give very different values."], "substrate": {"formula": "ScAlN2", "space_group": "Pmc2_1", "lattice_lengths_A": [3.322, 5.916, 4.934], "face": "(110)", "cells_in_the_ending": 1, "outer_planes_before_relaxing": "ScAlN₂, ScAlN₂ at 1.0 Å, ScAlN₂ at 3.0 Å", "on_the_relaxed_bare_face": "each element's outermost atom lies at a depth of 0.0 Å for Sc, 0.1 Å for N and 0.5 Å for Al", "hse06_gap_eV": 4.21, "r2scan_rvv10_gap_without_spin_orbit_coupling_eV": 3.37, "spin_orbit_coupling_included": false, "bare_ionisation_energy_eV": 5.17, "bare_electron_affinity_eV": 0.96}, "film": {"formula": "BeS", "space_group": "F-43m", "lattice_lengths_A": [4.865, 4.865, 4.865], "face": "(110)", "cells_in_the_ending": 1, "outer_planes_before_relaxing": "BeS, BeS at 1.7 Å", "on_the_relaxed_bare_face": "each element's outermost atom lies at a depth of 0.0 Å for S and 0.5 Å for Be", "note": "The lattice lengths are the unstrained crystal's, and the bare levels the strained film's.", "hse06_gap_eV": 4.08, "r2scan_rvv10_gap_without_spin_orbit_coupling_eV": 3.53, "spin_orbit_coupling_included": false, "bare_ionisation_energy_eV": 7.17, "bare_electron_affinity_eV": 3.1}, "fit": "2 cells of BeS(110) on 1 of ScAlN₂(110), with [001] along [001], in 33.5 Å² and 100 atoms; the film is strained by +1.4% and −1.4% in the plane and −0.1% along its normal", "values": {"valence_offset_eV": 0.32, "conduction_offset_eV": 0.19, "work_of_separation_J_per_m2": 2.34, "shortest_distance_across_A": 1.66, "interface_dipole_eV": 2.32, "alignment": "staggered (type II), with the lower conduction edge in ScAlN₂ and the higher valence edge in BeS"}, "standard_errors": {}, "definitions": {"valence_offset_eV": "The film's valence edge less the substrate's.", "conduction_offset_eV": "The film's conduction edge less the substrate's.", "work_of_separation_J_per_m2": "The energy to part the interface into two relaxed slabs, with the film still strained.", "shortest_distance_across_A": "The shortest distance between an atom of the substrate and one of the film.", "interface_dipole_eV": "How far joining raises the film's levels against the substrate's, from where a common vacuum level puts them."}, "search": ["the learned potential PET-MAD, with D3's dispersion, relaxed 32 placings, and has a work of separation of 2.40 J/m² for this one", "ScAlN₂ ends, before relaxing and in one cell of its face, in ScAlN₂, ScAlN₂ at 1.0 Å, ScAlN₂ at 3.0 Å", "BeS ends, before relaxing and in one cell of its face, in BeS, BeS at 1.7 Å", "ScAlN₂'s indices are on its ordered cell's axes, and its (110) is the (10-10) face of its parent wurtzite"], "other_endings": [], "bonding": "shortest distance across 1.66 Å (Be–N, the film's atom first); contacts within 1.17 times their covalent radii and 0.7 Å of both atoms' shortest: Be–N 6.0 per nm² at 1.66–1.67 Å, S–Al 3.0 per nm² at 2.56 Å, S–Sc 9.0 per nm² at 2.59–3.11 Å", "structure": {"cell_A": [[4.934, 0.0, 0.0], [0.0, 6.784, 0.0], [0.0, 0.0, 50.4]], "symbols": "N Sc Al N N Al Sc N N Sc Al N N Al Sc N N Sc Al N N Al Sc N N Sc Al N N Al Sc N N Sc Al N N Al Sc N N Sc Al N N Al Sc N N Sc Al N N Al Sc N Be S Be S Be S Be S Be S Be S Be S Be S Be S Be S Be S Be S Be S Be S Be S Be S Be S Be S Be S Be S Be S Be S", "substrate_atoms": 56, "positions_from_the_learned_potential_A": [[4.5, 4.73, 6.67], [2.52, 4.68, 6.51], [2.67, 1.22, 6.99], [4.4, 1.12, 6.63], [1.93, 6.41, 7.44], [0.04, 6.36, 7.48], [4.92, 2.88, 7.5], [2.16, 2.9, 7.61], [4.61, 6.38, 9.44], [2.46, 6.29, 9.47], [2.57, 2.87, 9.52], [4.44, 2.75, 9.53], [1.97, 1.3, 10.33], [0.08, 1.21, 10.4], [4.92, 4.52, 10.45], [2.16, 4.48, 10.49], [4.63, 1.23, 12.31], [2.46, 1.18, 12.33], [2.56, 4.5, 12.38], [4.44, 4.39, 12.43], [1.97, 2.95, 13.24], [0.09, 2.85, 13.3], [4.93, 6.16, 13.35], [2.16, 6.12, 13.37], [4.63, 2.85, 15.2], [2.46, 2.81, 15.23], [2.56, 6.12, 15.27], [4.44, 6.02, 15.33], [1.97, 4.58, 16.14], [0.09, 4.47, 16.2], [4.93, 1.0, 16.24], [2.16, 0.96, 16.27], [4.63, 4.48, 18.1], [2.46, 4.44, 18.12], [2.56, 0.96, 18.17], [4.44, 0.86, 18.23], [1.97, 6.2, 19.04], [0.09, 6.1, 19.09], [4.93, 2.63, 19.14], [2.16, 2.59, 19.16], [4.62, 6.11, 20.98], [2.46, 6.07, 21.03], [2.55, 2.59, 21.07], [4.43, 2.51, 21.11], [1.98, 1.05, 21.97], [0.09, 0.94, 21.94], [4.92, 4.28, 22.01], [2.14, 4.21, 22.08], [4.62, 0.92, 23.79], [2.46, 0.96, 23.97], [2.51, 4.24, 23.99], [4.4, 4.13, 23.99], [1.89, 2.74, 25.01], [0.07, 2.53, 24.76], [4.91, 5.91, 24.99], [2.08, 5.88, 24.94], [3.04, 6.17, 43.39], [4.0, 1.08, 43.89], [0.23, 1.08, 42.15], [1.47, 6.17, 42.09], [2.7, 6.17, 40.37], [3.94, 1.08, 40.4], [0.23, 1.08, 38.68], [1.47, 6.17, 38.68], [2.7, 6.17, 36.96], [3.94, 1.08, 36.96], [0.23, 1.08, 35.24], [1.47, 6.17, 35.24], [2.7, 6.17, 33.53], [3.94, 1.08, 33.53], [0.23, 1.08, 31.81], [1.47, 6.17, 31.81], [2.7, 6.17, 30.09], [3.93, 1.08, 30.11], [0.23, 1.1, 28.42], [1.46, 6.18, 28.35], [2.59, 6.01, 26.53], [3.99, 1.12, 26.68], [3.04, 2.77, 43.39], [4.0, 4.47, 43.89], [0.23, 4.47, 42.15], [1.47, 2.78, 42.09], [2.7, 2.78, 40.37], [3.94, 4.47, 40.4], [0.23, 4.47, 38.68], [1.47, 2.78, 38.68], [2.7, 2.78, 36.96], [3.94, 4.47, 36.96], [0.23, 4.47, 35.24], [1.47, 2.78, 35.24], [2.7, 2.78, 33.53], [3.94, 4.47, 33.53], [0.23, 4.47, 31.81], [1.47, 2.78, 31.81], [2.7, 2.77, 30.09], [3.92, 4.47, 30.16], [0.24, 4.47, 28.5], [1.47, 2.77, 28.38], [2.57, 2.78, 26.52], [3.92, 4.44, 26.9]], "relaxed_positions_A": [[4.5, 4.73, 6.67], [2.52, 4.68, 6.51], [2.67, 1.22, 6.99], [4.4, 1.12, 6.63], [1.93, 6.41, 7.44], [0.04, 6.36, 7.48], [4.92, 2.88, 7.5], [2.16, 2.9, 7.61], [4.61, 6.38, 9.44], [2.46, 6.29, 9.47], [2.57, 2.87, 9.52], [4.44, 2.75, 9.53], [1.97, 1.3, 10.33], [0.08, 1.21, 10.4], [4.92, 4.52, 10.45], [2.16, 4.48, 10.49], [4.63, 1.23, 12.31], [2.46, 1.18, 12.33], [2.56, 4.5, 12.38], [4.44, 4.39, 12.43], [1.97, 2.95, 13.24], [0.09, 2.85, 13.3], [4.93, 6.16, 13.35], [2.16, 6.12, 13.37], [4.63, 2.85, 15.2], [2.46, 2.81, 15.23], [2.56, 6.12, 15.27], [4.44, 6.02, 15.33], [1.97, 4.58, 16.14], [0.09, 4.47, 16.2], [4.93, 1.0, 16.24], [2.16, 0.96, 16.27], [4.63, 4.48, 18.1], [2.46, 4.44, 18.12], [2.56, 0.96, 18.17], [4.44, 0.86, 18.23], [1.97, 6.2, 19.04], [0.09, 6.1, 19.09], [4.93, 2.63, 19.14], [2.16, 2.59, 19.16], [4.62, 6.1, 20.97], [2.46, 6.07, 21.03], [2.56, 2.59, 21.07], [4.44, 2.5, 21.11], [1.98, 1.05, 21.97], [0.1, 0.93, 21.94], [4.91, 4.27, 22.02], [2.13, 4.21, 22.08], [4.62, 0.91, 23.79], [2.45, 0.95, 23.99], [2.51, 4.23, 23.99], [4.4, 4.13, 24.0], [1.9, 2.74, 25.01], [0.07, 2.52, 24.76], [4.9, 5.91, 24.99], [2.08, 5.87, 24.94], [3.05, 6.17, 43.42], [4.0, 1.08, 43.92], [0.24, 1.08, 42.17], [1.47, 6.17, 42.12], [2.71, 6.17, 40.39], [3.95, 1.08, 40.42], [0.24, 1.08, 38.71], [1.47, 6.17, 38.71], [2.7, 6.17, 36.99], [3.94, 1.08, 36.99], [0.24, 1.08, 35.27], [1.47, 6.17, 35.27], [2.7, 6.17, 33.55], [3.94, 1.08, 33.55], [0.24, 1.08, 31.84], [1.47, 6.17, 31.84], [2.7, 6.18, 30.1], [3.94, 1.08, 30.12], [0.23, 1.11, 28.43], [1.46, 6.19, 28.35], [2.58, 5.99, 26.52], [4.01, 1.13, 26.67], [3.05, 2.78, 43.42], [4.0, 4.47, 43.92], [0.24, 4.47, 42.17], [1.47, 2.78, 42.12], [2.71, 2.78, 40.39], [3.95, 4.47, 40.42], [0.24, 4.48, 38.71], [1.47, 2.78, 38.71], [2.7, 2.78, 36.99], [3.94, 4.48, 36.99], [0.24, 4.48, 35.27], [1.47, 2.78, 35.27], [2.7, 2.78, 33.55], [3.94, 4.48, 33.55], [0.24, 4.48, 31.84], [1.47, 2.78, 31.84], [2.7, 2.77, 30.11], [3.93, 4.48, 30.17], [0.24, 4.47, 28.5], [1.47, 2.78, 28.39], [2.57, 2.78, 26.52], [3.92, 4.45, 26.9]], "largest_force_eV_per_A": 0.033}, "run_times": ["structure search with the learned potential PET-MAD and D3 (100 atoms): 205 s on 16 vCPUs (AMD EPYC).", "r²SCAN+rVV10 potentials and edges of a bulk crystal in our DFT code, 2 runs (2 to 8 atoms): 4 s each on 16 vCPUs (AMD EPYC).", "HSE06 band edges of a bulk crystal in our DFT code, 2 runs (2 to 8 atoms): 5 to 6 s each on 16 vCPUs (AMD EPYC).", "r²SCAN+rVV10 relaxation of a slab in our DFT code, 3 runs (44 to 100 atoms): 31 to 202 s each on 16 vCPUs (AMD EPYC, Intel Xeon).", "r²SCAN+rVV10 single point of a slab in our DFT code, 3 runs (44 to 100 atoms): 11 to 40 s each on 16 vCPUs (AMD EPYC)."]}